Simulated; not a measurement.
{"formula": "IrPd5", "space_group": "Cmmm", "property": "magnetic ground state among collinear orders", "method": {"name": "r²SCAN", "program": "dft", "known_error": "On metals with no moment on V to Ni or in an f shell in our tests, it told rightly whether a magnet has a net moment or is an antiferromagnet in 4 of 7, gave moments to 7 of 18 that have no magnetic order, and made weak magnets' moments several times too large. Its competing phases and elements may have used any of our builds. Put on one zero, their energies agreed within 0.13 meV per atom in nine of ten, but about one magnetic run in fifty ended in another state."}, "notes": ["The moments are spins alone, and a site's is that within a sphere whose radius is about 0.4 of its atom's shortest bond.", "A label such as Pd1 counts that element's sites, in the structure's order.", "The values with spin–orbit coupling rest on a further run, with no atom moved and the spins started along c. All the others leave it out.", "The magnetic orders were compared without spin–orbit coupling, which is strong on Ir, and can change which is lowest."], "caution": "Some of these results are doubtful; see the notes after them.", "structure": {"cell": {"a": 3.913, "b": 11.666, "c": 3.886}, "sites": [["Ir", "2a", 0, 0, 0], ["Pd", "2c", 0.5, 0, 0.5], ["Pd", "4i", 0, 0.3355, 0], ["Pd", "4j", 0, 0.164, 0.5]], "relaxed_in": "r²SCAN", "starting_structure": "a guess, made by putting other elements into a known structure and scaling its cell"}, "values": {"magnetic_order": "ferromagnetic", "kind_of_order_is_decided_in_this_method": false, "net_moment_μB_per_formula_unit": 1.37, "magnetisation_T": 0.18, "site_moments_μB": {"Ir": 0.51, "Pd1": 0.16, "Pd2": 0.16, "Pd3": 0.21}, "spin_polarisation_at_fermi_level_percent": -5, "with_spin_orbit": {"sizes_of_spin_moments_μB": {"Ir": 0.22, "Pd": 0.08}, "net_spin_moment_μB_per_formula_unit": 0.61}, "without_it_on_the_same_k_points": {"sizes_of_spin_moments_μB": {"Ir": 0.62, "Pd": 0.22}, "net_spin_moment_μB_per_formula_unit": 1.67}, "list_of_orders": [{"order": "parallel spins (0.7 μB on Ir)", "energy_meV_per_magnetic_atom": 0}, {"order": "no moments", "energy_meV_per_magnetic_atom": 4.1}]}, "ground_state": {"method": "r²SCAN", "program": "dft", "energy_above_hull_meV_per_atom": 100}, "notes_on_the_results": {"notes": ["By their coarse meshes of k-points, the list's energies can be several meV off.", "The polarisation is averaged over about 0.1 eV, and is negative since it favours the minority spin.", "The magnetic order is undecided, since the lowest states are too close to rank with confidence. One of them has no moments, and the values are for another. DFT often gives a metal weak moments that the real one lacks, so this one's may not be real.", "This is the lowest state found from 14 collinear starts. The list's distances and energies, per Ir, are from rougher runs with fewer k-points, on the structure relaxed from parallel spins. With the two compared states relaxed and with the full k-points, the best other state lies 0.9 meV per Ir higher."]}}